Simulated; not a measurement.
{"series": "The size of Au on a site of Hf in crystals with a gap, at the charge +1", "what_changes": "the host", "about": "These values are gathered from the members' own records, and the series may have further members that aren't given here. A pair of members is compared in the methods that have both. The methods disagree on it if two put it in opposite orders, each by more than any stated margin, and it's otherwise too close to tell if one is within that margin. Signs are counted likewise. A percentage is null where the mean size is within the margin. Agreement between methods doesn't show that they're right.", "quantities": [{"quantity": "the relaxation volume with the Fermi level tied to the conduction band's edge, in Å³", "methods_and_checks": ["Plane-wave PAW DFT, from supercells' stresses, with each method on its own lattice. Against measurements, and as a share of their mean size, HSE06 missed the volumes of 12 dopants in Si, Ge, GaAs and diamond by 20% on average, the pressure shifts of 16 levels in Si, Ge, GaAs and InP by 19%, and the traceless dipoles of 6 defects in Si and diamond by 26%, with every clear sign right. Most of those levels' shifts are largely the band's own. No other host was checked, and so no oxide or nitride."], "members": [{"member": "monoclinic HfO2", "HSE06": 0.3, "DD-r²SCAN": 1.2, "r²SCAN": 1.7, "HSEsol": 1.3}, {"member": "polar Hf0.5Zr0.5O2 with its cations ordered", "HSE06": 5.0, "DD-r²SCAN": 4.8, "r²SCAN": 5.1}], "agreement": {"margin": 0.7, "all methods": {"on_each_member's_sign": {"agree": 1, "disagree": 0, "too_close_to_tell": 1}, "on_each_pair's_order": {"agree": 1, "disagree": 0}}, "DD-r²SCAN against HSE06": {"on_each_member's_sign": {"agree": 1, "disagree": 0, "too_close_to_tell": 1}, "on_each_pair's_order": {"agree": 1, "disagree": 0}, "mean_difference": 0.35, "mean_absolute_difference_as_percent_of_the_mean_size": 20.8, "mean_absolute_difference_in_changes_between_members_as_percent_of_their_mean_size": 23.4}, "r²SCAN against HSE06": {"on_each_member's_sign": {"agree": 1, "disagree": 0, "too_close_to_tell": 1}, "on_each_pair's_order": {"agree": 1, "disagree": 0}, "mean_difference": 0.75, "mean_absolute_difference_as_percent_of_the_mean_size": 28.3, "mean_absolute_difference_in_changes_between_members_as_percent_of_their_mean_size": 27.7}}}]}